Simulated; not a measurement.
{"formula": "SnTa3Te6", "space_group": "P6_3/mcm", "property": "plasma frequency and Fermi velocity", "method": {"name": "r²SCAN+rVV10", "program": "The DFT code and BoltzTraP2 26.3.1", "known_error": "In our tests on 28 metals, its plasma frequencies missed the measured ones by 13% in the median and were mostly too high, most of all in the magnets Fe and FeSn, at 1.7 and 2.6 times the measured."}, "notes": ["BoltzTraP2 interpolated the bands from 96 irreducible k-points. The sums over the Fermi surface are at 300 K, without spin–orbit coupling. The plasma frequency is Drude's, unscreened. All electrons are taken to have one mean free path λ, which isn't calculated. Correlations that make electrons heavier are left out."], "structure": {"cell": {"a": 6.443, "c": 15.98}, "sites": [["Sn", "2b", 0, 0, 0], ["Ta", "2a", 0, 0, 0.25], ["Ta", "4c", "1/3", "2/3", 0.25], ["Te", "12k", 0.3382, 0, 0.1382]], "relaxed_in": "r²SCAN+rVV10", "starting_structure": "a guess, made by putting other elements into another crystal's structure, and relaxing or resizing it with learned potentials"}, "values": {"plasma_frequency_eV": 1.91, "rms_fermi_velocity_1e5_m_per_s": 3.25, "resistivity_times_mean_free_path_1e-16_ohm_m2": 44.1, "lowest_plasma_frequency_eV": 0.96, "highest_plasma_frequency_eV": 2.24, "resistivity_times_mean_free_path_along_best_axis_1e-16_ohm_m2": 32.0, "resistivity_times_mean_free_path_along_worst_axis_1e-16_ohm_m2": 181}, "ground_state": {"method": "r²SCAN+rVV10", "program": "dft", "energy_above_hull_meV_per_atom": 73, "magnetic_order": "none"}, "notes_on_the_results": {"notes": ["The plasma frequency is 2.24 eV in the ab plane and 0.96 along c, with a root mean square of 1.91. On their own k-mesh, these sums have 0.38 states per eV and atom at the Fermi level.", "The resistivity times λ is 32.0 × 10⁻¹⁶ Ω m² in the ab plane and 181 along c, with a harmonic mean of 44.1."]}, "run_times": {"this_property": ["r²SCAN+rVV10 single point with band energies, 5 runs (20 atoms, 108 k-points): from 7 s (bands at 16 k-points) to 46 s (bands at 320 k-points) on 16 vCPUs, summing to 2.4 min.", "BoltzTraP2, band interpolation and Boltzmann transport, 3 runs (20 atoms, 7 bands): from 2 s (42 irreducible k-points) to 3 s (96 irreducible k-points) on 4 vCPUs (AMD EPYC), summing to 8 s.", "Together these used 38 vCPU-minutes."]}}